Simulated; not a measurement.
{"solid": "Sc3P", "about": "A crystal that was tested as a rival to conductors in their atomic layer deposition. It may be unstable, or no solid at these temperatures. It was relaxed from a database's structure, with no shaking. No other forms were searched, so this needn't be the lowest or the usual one.", "method": "Plane-wave PAW DFT, with no Hubbard U or spin–orbit coupling. rev-vdW-DF2 made the structures, and the other functionals are single points on those. Each energy had a search for lower electronic states, and is extrapolated to no smearing. optB88-vdW is close kin to rev-vdW-DF2, so their agreement shows little, and RPBE has no dispersion, which leaves layered and molecular crystals strained or unbound. Every functional's thermal terms come from rev-vdW-DF2's harmonic phonons (by phonopy), at a fixed volume, with no electronic, magnetic or configurational entropy. Melting, sublimation and other changes of phase are ignored.", "lab_check": "This sort of solid hasn't been checked against measurements here.", "formation_in_eV_an_atom": {"from": "solid Sc and black phosphorus", "static_energy": {"rev-vdW-DF2": -0.848, "r²SCAN+rVV10": -0.916, "optB88-vdW": -0.852, "RPBE": -0.804}, "agreement_on_that": "The methods agree on the sign, and range over 0.11 eV an atom, or 13% of their mean.", "enthalpy_at_298_K": {"rev-vdW-DF2": -0.848, "r²SCAN+rVV10": -0.916, "optB88-vdW": -0.851, "RPBE": -0.804}, "free_energy_at_200_°C": {"rev-vdW-DF2": -0.837, "r²SCAN+rVV10": -0.905, "optB88-vdW": -0.84, "RPBE": -0.793}, "free_energy_at_300_°C": {"rev-vdW-DF2": -0.834, "r²SCAN+rVV10": -0.902, "optB88-vdW": -0.838, "RPBE": -0.79}, "free_energy_at_400_°C": {"rev-vdW-DF2": -0.832, "r²SCAN+rVV10": -0.9, "optB88-vdW": -0.836, "RPBE": -0.788}}, "in_rev-vdW-DF2": {"space_group": "Pnma (62)", "volume_in_Å³_an_atom": 20.18, "shortest_distances_in_Å": {"P–Sc": 2.659, "Sc–Sc": 3.05}, "structure": {"cell": {"a_Å": 6.784, "b_Å": 8.363, "c_Å": 5.69, "alpha": 90.0, "beta": 90.0, "gamma": 90.0}, "fractional_positions": "Sc 0.6766 0.0489 0.3505; Sc 0.1766 0.4511 0.1495; Sc 0.3234 0.5489 0.6495; Sc 0.8234 0.9511 0.8505; Sc 0.3234 0.9511 0.6495; Sc 0.8234 0.5489 0.8505; Sc 0.6766 0.4511 0.3505; Sc 0.1766 0.0489 0.1495; Sc 0.5253 0.2500 0.8651; Sc 0.0253 0.2500 0.6349; Sc 0.4747 0.7500 0.1349; Sc 0.9747 0.7500 0.3651; P 0.8763 0.2500 0.0731; P 0.3763 0.2500 0.4269; P 0.1237 0.7500 0.9269; P 0.6237 0.7500 0.5731"}, "phonons": {"atoms_in_the_supercell": 32, "highest_in_cm⁻¹_with_no_LO–TO_splitting": 331, "zero_point_energy_in_eV_an_atom": 0.037, "entropy_at_298_K_in_J/K_a_mole_of_formula_units": 115.0}}, "doubts": ["Some of these results are doubtful; see the notes after them."], "notes_on_the_results": {"doubts": ["r²SCAN+rVV10's value counts from a magnetic state of Sc, which has no moment in rev-vdW-DF2."]}, "run_times": ["rev-vdW-DF2 relaxation of a crystal (16 atoms): 13 s on 16 vCPUs (AMD EPYC).", "rev-vdW-DF2 single point, with a search for lower electronic states (16 atoms): 20 s on 16 vCPUs (AMD EPYC).", "r²SCAN+rVV10 single point, with a search for lower electronic states (16 atoms): 150 s on 16 vCPUs (AMD EPYC).", "optB88-vdW single point, with a search for lower electronic states (16 atoms): 28 s on 16 vCPUs (AMD EPYC).", "RPBE single point, with a search for lower electronic states (16 atoms): 23 s on 16 vCPUs (AMD EPYC).", "rev-vdW-DF2 forces for phonopy's finite displacements, in the DFT code (32 atoms): 100 s on 16 vCPUs (AMD EPYC)."]}